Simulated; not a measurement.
{"series": "Adsorption of the hydrogen halides on hydroxylated hexagonal La₂O₃(0001), with 10.0 OH per nm²", "what_changes": "the halogen", "about": "These values are gathered from the members' own records, and the series may have further members that aren't given here. A pair of members is compared in the methods that have both. The methods disagree on it if two put it in opposite orders, each by more than any stated margin, and it's otherwise too close to tell if one is within that margin. Signs are counted likewise. A percentage is null where the mean size is within the margin. Agreement between methods doesn't show that they're right.", "quantities": [{"quantity": "adsorption energy, in eV", "methods_and_checks": ["Plane-wave PAW DFT, with one adsorbate in a periodic slab's cell. A learned potential proposed the poses, r²SCAN+rVV10 relaxed the best, and the other functionals took its lowest structure, which they relaxed again on metals and left as it was elsewhere, so another form may be lower in them. Each value is for the lowest structure found in which the adsorbate stays whole, counted from the clean slab and the free adsorbate, and is negative for binding. A member that reacted in every start, or in effect in its lowest structure, is missing. Reactions weren't searched for and no barrier was calculated, so a member with no remark on a lower product may be only metastable too. Members can also differ in their cell, as each one's coverage shows, and unlike surfaces in their slab's thickness and in how fully they're ended."], "members": [{"member": "HF", "note": "0.8 per nm²; hydrogen-bonded; counted from a metastable form of the clean slab; the search also met a lower product of a reaction, at -1.75 eV in r²SCAN+rVV10; its class is unchecked against measurements", "r²SCAN+rVV10": -1.08, "rev-vdW-DF2": -1.01, "RPBE-D3": -0.99, "HSE06-D3": -1.05, "ωB97M-V": -0.96}, {"member": "HCl", "note": "0.8 per nm²; no bond to the surface; counted from a metastable form of the clean slab; the search also met a lower product of a reaction, at -2.22 eV in r²SCAN+rVV10; its class is unchecked against measurements", "r²SCAN+rVV10": -0.19, "rev-vdW-DF2": -0.16, "RPBE-D3": -0.19, "HSE06-D3": -0.22, "ωB97M-V": -0.17}, {"member": "HBr", "note": "0.8 per nm²; Br partly bonded to the surface's La at 3.72 Å; counted from a metastable form of the clean slab; the search also met a lower product of a reaction, at -2.41 eV in r²SCAN+rVV10; its class is unchecked against measurements", "r²SCAN+rVV10": -0.34, "rev-vdW-DF2": -0.27, "RPBE-D3": -0.25, "HSE06-D3": -0.38, "ωB97M-V": -0.33}], "agreement": {"margin": 0.05, "all methods": {"on_each_member's_sign": {"agree": 3, "disagree": 0}, "on_each_pair's_order": {"agree": 3, "disagree": 0}}, "rev-vdW-DF2 against r²SCAN+rVV10": {"on_each_member's_sign": {"agree": 3, "disagree": 0}, "on_each_pair's_order": {"agree": 3, "disagree": 0}, "mean_difference": 0.0567, "mean_absolute_difference_as_percent_of_the_mean_size": 10.6, "mean_absolute_difference_in_changes_between_members_as_percent_of_their_mean_size": 4.5}, "RPBE-D3 against r²SCAN+rVV10": {"on_each_member's_sign": {"agree": 3, "disagree": 0}, "on_each_pair's_order": {"agree": 3, "disagree": 0}, "mean_difference": 0.06, "mean_absolute_difference_as_percent_of_the_mean_size": 11.2, "mean_absolute_difference_in_changes_between_members_as_percent_of_their_mean_size": 10.1}, "HSE06-D3 against r²SCAN+rVV10": {"on_each_member's_sign": {"agree": 3, "disagree": 0}, "on_each_pair's_order": {"agree": 3, "disagree": 0}, "mean_difference": -0.0133, "mean_absolute_difference_as_percent_of_the_mean_size": 6.2, "mean_absolute_difference_in_changes_between_members_as_percent_of_their_mean_size": 7.9}, "ωB97M-V against r²SCAN+rVV10": {"on_each_member's_sign": {"agree": 3, "disagree": 0}, "on_each_pair's_order": {"agree": 3, "disagree": 0}, "mean_difference": 0.05, "mean_absolute_difference_as_percent_of_the_mean_size": 9.3, "mean_absolute_difference_in_changes_between_members_as_percent_of_their_mean_size": 12.4}}}]}